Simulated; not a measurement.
{"series": "Diffusion of Mn along interfaces of Mo (bcc)", "what_changes": "the liner or cap", "about": "These values are gathered from the members' own records, and the series may have further members that aren't given here. A pair of members is compared in the methods that have both. The methods disagree on it if two put it in opposite orders, each by more than any stated margin, and it's otherwise too close to tell if one is within that margin. Signs are counted likewise. A percentage is null where the mean size is within the margin. Agreement between methods doesn't show that they're right.", "quantities": [{"quantity": "activation energy in the easiest direction, in eV", "methods_and_checks": ["r²SCAN forms and saddles in the DFT code, from a learned potential's search, with the other methods as single points on those structures, scaled to their own lattices. They're at 0 K, with one defect in a small periodic cell. Each activation energy counts from the lowest state in its own cell, so an interface that binds the mover can have a higher one than the crystal and still carry more. H, B, C, N and O were made to travel only as interstitials. Guests weren't tried inside the liner or cap. This sort missed its lab check, of activation energies along wires' interfaces. Differences between liners or caps were off by 0.39 eV, or 128% of their measured size. Real liners and caps are often amorphous, and ours are crystals."], "members": [{"member": "coincidence interface of Mo(001) with TiN(001)", "note": "For Mn in place of Mo, with one Mo vacancy, at the interface: its highest hop along [010] moves 3 atoms at once, by 6.8 Å in all, in a cell only 8.9 Å wide, so its barrier may depend on that width. For Mn as an interstitial, or on a site beside an interstitial Mo atom, at the interface: at its highest point in either direction the two sides have sheared by 0.5 Å, which one defect couldn't do to a wide interface, so that barrier may depend on the cell's width.", "r²SCAN": 2.82, "PBEsol": 3.21, "RPBE": 2.7}, {"member": "coincidence interface of Mo(110) with Si-terminated 3C-SiC(111)", "note": "For Mn as an interstitial, or on a site beside an interstitial Mo atom, at the interface: in this narrow cell it can travel through its periodic image, by a closed row of displaced atoms or by leaving a part of itself behind, which is no lone defect's route. Such forms, and the hops whose proposed paths do so, were set aside. ", "r²SCAN": 2.79, "RPBE": 2.23}, {"member": "coincidence interface of Mo(110) with Ta-terminated WC-type TaN(0001)", "r²SCAN": 4.27, "PBEsol": 4.11, "RPBE": 3.84}, {"member": "coincidence interface of Mo(110) with Ti-terminated TiN(111)", "r²SCAN": 4.13, "PBEsol": 3.75, "RPBE": 3.69}]}, {"quantity": "segregation energy of the lowest state, in eV (negative where it's bound)", "methods_and_checks": ["r²SCAN forms and saddles in the DFT code, from a learned potential's search, with the other methods as single points on those structures, scaled to their own lattices. They're at 0 K, with one defect in a small periodic cell. Each activation energy counts from the lowest state in its own cell, so an interface that binds the mover can have a higher one than the crystal and still carry more. H, B, C, N and O were made to travel only as interstitials. Guests weren't tried inside the liner or cap. This sort missed its lab check, of activation energies along wires' interfaces. Differences between liners or caps were off by 0.39 eV, or 128% of their measured size. Real liners and caps are often amorphous, and ours are crystals."], "members": [{"member": "coincidence interface of Mo(001) with TiN(001)", "note": "For Mn in place of Mo, with one Mo vacancy, at the interface: its highest hop along [010] moves 3 atoms at once, by 6.8 Å in all, in a cell only 8.9 Å wide, so its barrier may depend on that width. For Mn as an interstitial, or on a site beside an interstitial Mo atom, at the interface: at its highest point in either direction the two sides have sheared by 0.5 Å, which one defect couldn't do to a wide interface, so that barrier may depend on the cell's width.", "r²SCAN": -1.18, "PBEsol": -1.48, "RPBE": -1.27}, {"member": "coincidence interface of Mo(110) with Si-terminated 3C-SiC(111)", "note": "For Mn as an interstitial, or on a site beside an interstitial Mo atom, at the interface: in this narrow cell it can travel through its periodic image, by a closed row of displaced atoms or by leaving a part of itself behind, which is no lone defect's route. Such forms, and the hops whose proposed paths do so, were set aside. ", "r²SCAN": -0.39, "RPBE": -0.31}, {"member": "coincidence interface of Mo(110) with Ta-terminated WC-type TaN(0001)", "r²SCAN": -0.13, "PBEsol": -0.21, "RPBE": -0.17}, {"member": "coincidence interface of Mo(110) with Ti-terminated TiN(111)", "r²SCAN": -0.09, "PBEsol": -0.13, "RPBE": -0.11}]}, {"quantity": "activation energy in the easiest direction less the perfect crystal's, in eV", "methods_and_checks": ["r²SCAN forms and saddles in the DFT code, from a learned potential's search, with the other methods as single points on those structures, scaled to their own lattices. They're at 0 K, with one defect in a small periodic cell. Each activation energy counts from the lowest state in its own cell, so an interface that binds the mover can have a higher one than the crystal and still carry more. H, B, C, N and O were made to travel only as interstitials. Guests weren't tried inside the liner or cap. This sort missed its lab check, of activation energies along wires' interfaces. Differences between liners or caps were off by 0.39 eV, or 128% of their measured size. Real liners and caps are often amorphous, and ours are crystals."], "members": [{"member": "coincidence interface of Mo(001) with TiN(001)", "note": "For Mn in place of Mo, with one Mo vacancy, at the interface: its highest hop along [010] moves 3 atoms at once, by 6.8 Å in all, in a cell only 8.9 Å wide, so its barrier may depend on that width. For Mn as an interstitial, or on a site beside an interstitial Mo atom, at the interface: at its highest point in either direction the two sides have sheared by 0.5 Å, which one defect couldn't do to a wide interface, so that barrier may depend on the cell's width.", "r²SCAN": -1.54, "PBEsol": -0.81, "RPBE": -1.13}, {"member": "coincidence interface of Mo(110) with Si-terminated 3C-SiC(111)", "note": "For Mn as an interstitial, or on a site beside an interstitial Mo atom, at the interface: in this narrow cell it can travel through its periodic image, by a closed row of displaced atoms or by leaving a part of itself behind, which is no lone defect's route. Such forms, and the hops whose proposed paths do so, were set aside. ", "r²SCAN": -1.57, "RPBE": -1.6}, {"member": "coincidence interface of Mo(110) with Ta-terminated WC-type TaN(0001)", "r²SCAN": -0.09, "PBEsol": 0.09, "RPBE": 0.01}, {"member": "coincidence interface of Mo(110) with Ti-terminated TiN(111)", "r²SCAN": -0.23, "RPBE": -0.14}]}, {"quantity": "activation energy of that mover's dilute flux in the easiest direction less the perfect crystal's, in eV (with the segregation energy counted)", "methods_and_checks": ["r²SCAN forms and saddles in the DFT code, from a learned potential's search, with the other methods as single points on those structures, scaled to their own lattices. They're at 0 K, with one defect in a small periodic cell. Each activation energy counts from the lowest state in its own cell, so an interface that binds the mover can have a higher one than the crystal and still carry more. H, B, C, N and O were made to travel only as interstitials. Guests weren't tried inside the liner or cap. This sort missed its lab check, of activation energies along wires' interfaces. Differences between liners or caps were off by 0.39 eV, or 128% of their measured size. Real liners and caps are often amorphous, and ours are crystals."], "members": [{"member": "coincidence interface of Mo(001) with TiN(001)", "note": "For Mn in place of Mo, with one Mo vacancy, at the interface: its highest hop along [010] moves 3 atoms at once, by 6.8 Å in all, in a cell only 8.9 Å wide, so its barrier may depend on that width. For Mn as an interstitial, or on a site beside an interstitial Mo atom, at the interface: at its highest point in either direction the two sides have sheared by 0.5 Å, which one defect couldn't do to a wide interface, so that barrier may depend on the cell's width.", "r²SCAN": -2.72, "PBEsol": -2.29, "RPBE": -2.39}, {"member": "coincidence interface of Mo(110) with Si-terminated 3C-SiC(111)", "note": "For Mn as an interstitial, or on a site beside an interstitial Mo atom, at the interface: in this narrow cell it can travel through its periodic image, by a closed row of displaced atoms or by leaving a part of itself behind, which is no lone defect's route. Such forms, and the hops whose proposed paths do so, were set aside. ", "r²SCAN": -1.96, "PBEsol": -2.2, "RPBE": -1.9}, {"member": "coincidence interface of Mo(110) with Ta-terminated WC-type TaN(0001)", "r²SCAN": -0.22, "PBEsol": -0.12, "RPBE": -0.16}, {"member": "coincidence interface of Mo(110) with Ti-terminated TiN(111)", "r²SCAN": -0.32, "PBEsol": -0.4, "RPBE": -0.24}], "agreement": {"margin": 0.05, "PBEsol against r²SCAN": {"on_each_member's_sign": {"agree": 4, "disagree": 0}, "on_each_pair's_order": {"agree": 6, "disagree": 0}, "mean_difference": 0.0525, "mean_absolute_difference_as_percent_of_the_mean_size": 16.3, "mean_absolute_difference_in_changes_between_members_as_percent_of_their_mean_size": 24.0}, "RPBE against r²SCAN": {"on_each_member's_sign": {"agree": 4, "disagree": 0}, "on_each_pair's_order": {"agree": 6, "disagree": 0}, "mean_difference": 0.133, "mean_absolute_difference_as_percent_of_the_mean_size": 10.2, "mean_absolute_difference_in_changes_between_members_as_percent_of_their_mean_size": 9.1}}}]}